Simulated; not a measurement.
{"property": "binding of a point defect to a dislocation", "host": "Mo", "host_structure": "bcc", "dislocation": "1/2⟨111⟩ edge dislocation", "burgers_vector": "1/2⟨111⟩, 2.71 Å long", "line": "⟨112⟩", "glide_plane": "{110}", "defect": "interstitial N", "series": ["Interstitials at the 1/2⟨111⟩ edge dislocation in Mo, by defect", "Interstitial N at the dislocations of Mo, by dislocation", "Interstitial N at the 1/2⟨111⟩ edge dislocation in bcc elements, by host"], "definition": "The defect's energy in the perfect crystal less that at its best place found at the core, each over the same cell without it, so that a positive value means attraction. The defect is defined by the atoms added and removed, and may take any shape.", "cell": "A periodic cell of 609 atoms, 7.7 Å long along the line, has two straight dislocations of opposite sign. Each lies 24 Å from the nearest other, and the cell was strained to cancel its mean normal stresses across the line, which leaves shear stresses of up to 0.1 GPa. One dislocation takes the defect.", "method": "Plane-wave PAW DFT in our DFT code, at 0 K, with no vibrations or spin–orbit coupling. Every run has a cutoff of 330 eV (the middle of its fade, and below the program's default for many elements) and Gaussian smearing of 0.25 eV. PBEsol relaxed the structures, at its own lattice. The values in r²SCAN and RPBE are single points on those, scaled to each one's own volume. Each supercell's energy follows our DFT code's search for lower electronic states, magnetic ones included. The reference is a perfect supercell of 216 atoms with the same length along the line. Forces are under 0.02 eV/Å, with the atoms over 11 Å across the line from the defect held, on a 1×1×2 k-mesh that is shifted by a quarter step. Half-shifted meshes of 2×2×8 and 3×3×8 in the two cells, run from the same moments with no new search, change PBEsol's binding by +0.05 eV, which is added to each method's value. They also decide between places within 0.08 eV.", "search": "At the core the learned potential PET-MAD made 88 relaxations, from unlike hollows and other places and from random leaps. DFT relaxed 4 structures: the lowest of those. The perfect crystal was searched likewise, with 1 in DFT.", "known_errors": "This kind of calculation narrowly missed its check against measurements. r²SCAN gave 9 of 13 bindings within a factor of 1.5 (median error 18%), while H in Al, N in Fe, O in Ta and Ag in Al were 36 to 70% too weak. Differences between like cases had 13 of 16 signs right, but a median error of 53%, where 50% was allowed. That covers only the hosts Al, Fe, Ni, Cu, Ag, Ta and W. In a test with embedded-atom potentials, this cell bound a vacancy 6% more strongly in W and 2% more strongly in Fe than a cell over twice as wide. In 5 DFT repeats, a line at least half as long again changed the binding by 0.015 eV (3%) on average. In 11 random cases, a search twice as wide and from another seed changed none by over 0.03 eV (3%). On nine bindings in Al, Cu, Mo and W, eight of them in smaller cells, r²SCAN in VASP differed by 0.012 eV (2%) on average, and by at most 0.035 eV (9%). On 27 in Al, Nb and Ta it differed by 0.029 eV (4%) on average, and most for Fe, whose moments differed too: by 0.12 eV (14%) in Ta, and by 0.23 eV in Nb, where our DFT code found no binding. In 58 tests of r²SCAN, PBEsol and RPBE on small cells, these settings gave forces within 0.5% of those at 600 eV with the default cores.", "binding_energy_eV": {"PBEsol": 1.62, "r²SCAN": 1.65, "RPBE": 1.51}, "agreement": "All find attraction. They span 0.14 eV, or 9% of their mean size.", "by_place": {"about": "PBEsol's binding at each unlike place that it relaxed, on the relaxations' mesh, plus the finer meshes' change of the best place's binding. So the other rows can be 0.1 eV off.", "columns": ["x from the core's middle (Å)", "y", "the clean site's volume (% over the crystal's)", "nearest atoms", "binding (eV)"], "rows": [[-1.3, 0.8, 5.1, "6 Mo at 2.03–2.23 Å", 1.62], [0.5, 2.4, 9.9, "5 Mo at 2.03–2.13 Å", 1.56], [-0.3, 1.3, 7.0, "5 Mo at 2.03–2.31 Å", 1.44], [0.7, 1.6, 6.5, "5 Mo at 2.03–2.19 Å", 1.42]]}, "structures_in_PBEsol": {"about": "Of the main states. Atoms are given in Å from the guest, with z along the line, and at the core y normal to {110}. The crystal's nearest neighbours are 2.71 Å apart. An interstitial's clean site is the six nearest atoms of the clean cell. A Löwdin charge depends on its basis, and suits only a comparison of the two places.", "clean_core": {"atoms_unlike_the_crystal's_by_common_neighbour_analysis_in_7.67_ang_of_line": {"other": 12}}, "at_the_core": {"ang_from_the_core's_middle": 1.5, "side": "on the glide plane", "clean_site's_Voronoi_volume_percent_over_the_crystal's": 5.1, "nearest_atoms": "6 Mo at 2.03–2.23 Å", "host_atoms_that_moved_over_0.3_bonds": 0, "Lowdin_charge_e": -0.65, "moment_added_to_the_cell_muB": 0.0, "atoms": ["N 0.00 0.00 0.00", "Mo -1.67 1.03 0.53", "Mo 1.15 -1.53 -0.72", "Mo 1.77 0.91 0.66", "Mo -1.40 -1.38 -0.82", "Mo 0.32 0.94 -1.91", "Mo -0.48 -1.30 1.75", "Mo 1.97 -1.49 1.93", "Mo -0.41 3.14 -0.67", "Mo -0.65 1.01 3.18", "Mo -2.63 1.06 -2.02", "Mo 0.30 -1.42 -3.30", "Mo 0.58 3.03 1.89", "Mo -3.02 -1.18 1.81", "Mo 0.24 -3.67 0.57", "Mo 3.59 -1.36 -0.63", "Mo 2.54 3.03 -0.67"]}, "in_the_perfect_crystal": {"nearest_atoms": "6 Mo at 1.94–2.16 Å", "host_atoms_that_moved_over_0.3_bonds": 0, "Lowdin_charge_e": -0.63, "moment_added_to_the_cell_muB": 0.0, "atoms": ["N 0.00 0.00 0.00", "Mo -1.12 -1.36 -0.80", "Mo 1.12 1.36 0.80", "Mo 0.00 -1.08 1.85", "Mo 0.00 1.08 -1.85", "Mo 1.77 -1.07 -0.62", "Mo -1.77 1.07 0.62", "Mo 2.74 1.13 -1.88", "Mo -2.74 -1.13 1.88", "Mo 0.89 -3.35 0.62", "Mo -0.89 3.35 -0.62", "Mo 0.89 -1.13 -3.21", "Mo -0.89 1.13 3.21", "Mo 2.73 -1.09 1.94", "Mo -2.73 1.09 -1.94", "Mo -1.84 -3.38 0.63", "Mo 1.84 3.38 -0.63", "Mo 0.00 -3.37 -1.96", "Mo 0.00 3.37 1.96", "Mo 3.68 1.13 0.67", "Mo -3.68 -1.13 -0.67", "Mo -1.83 -1.13 -3.28", "Mo 1.83 1.13 3.28"]}}, "run_times": ["PBEsol relaxation of the host alone in the dipole's cell, with a search for lower electronic states, in our DFT code (609 atoms): 185 s on one H200.", "a search of a defect's sites and shapes, with the learned potential PET-MAD, 2 runs (216 to 609 atoms): 188 to 365 s each on 16 vCPUs (AMD EPYC).", "PBEsol relaxation of the defect in the dipole's cell, with a search for lower electronic states, in our DFT code, 3 runs (610 atoms): 169 to 185 s each on one H200.", "PBEsol relaxation of the defect in the dipole's cell, with a search for lower electronic states, in our DFT code (610 atoms): 179 s on one H100.", "PBEsol single point of the host alone in the dipole's cell, on a finer mesh, in our DFT code (609 atoms): 98 s on one H100.", "PBEsol single point of the defect in the dipole's cell, on a finer mesh, in our DFT code, 2 runs (610 atoms): 88 to 98 s each on one H200.", "r²SCAN single point of the defect in the dipole's cell, with a search for lower electronic states, in our DFT code (610 atoms): 339 s on one H200.", "r²SCAN single point of the host alone in the dipole's cell, with a search for lower electronic states, in our DFT code (609 atoms): 339 s on one H100.", "RPBE single point of the defect in the dipole's cell, with a search for lower electronic states, in our DFT code (610 atoms): 151 s on one H200.", "RPBE single point of the host alone in the dipole's cell, with a search for lower electronic states, in our DFT code (609 atoms): 151 s on one H200.", "PBEsol relaxation of the host alone in the perfect supercell, with a search for lower electronic states, in our DFT code (216 atoms): 730 s on 16 vCPUs (AMD EPYC).", "PBEsol relaxation of the defect in the perfect supercell, with a search for lower electronic states, in our DFT code (217 atoms): 1,046 s on 16 vCPUs (AMD EPYC).", "PBEsol single point of the host alone in the perfect supercell, on a finer mesh, in our DFT code (216 atoms): 25 s on one H200.", "PBEsol single point of the defect in the perfect supercell, on a finer mesh, in our DFT code (217 atoms): 26 s on one H200.", "r²SCAN single point of the defect in the perfect supercell, with a search for lower electronic states, in our DFT code (217 atoms): 1,293 s on 16 vCPUs (AMD EPYC).", "r²SCAN single point of the host alone in the perfect supercell, with a search for lower electronic states, in our DFT code (216 atoms): 1,361 s on 16 vCPUs (AMD EPYC).", "RPBE single point of the defect in the perfect supercell, with a search for lower electronic states, in our DFT code (217 atoms): 726 s on 16 vCPUs (AMD EPYC).", "RPBE single point of the host alone in the perfect supercell, with a search for lower electronic states, in our DFT code (216 atoms): 723 s on 16 vCPUs (AMD EPYC)."]}